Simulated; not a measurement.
{"formula": "YRhGa3", "space_group": "Pm-3m", "property": "orbital make-up of the electronic states", "method": {"name": "r²SCAN, with Löwdin's projections of the states", "program": "our DFT code", "known_error": "In our tests on 61 crystals, our DFT code and VASP agreed within 0.05 eV on a centre and 1 point on a share nine times in ten, but another choice of orbitals often changes a share by 10 to 60% of itself, and typically moves a centre by 0.1 eV, or by 0.3 for an early metal's d and 0.7 for a metal's p."}, "notes": ["Our DFT code projects the states on free atoms' orbitals, made orthogonal by Löwdin's method, and our own script averages over energy, so counts and shares are approximate.", "A shell's centre is the mean energy of the middle 80% of its filled states, over all its element's atoms, and its marks are the means around their 10% and 90% points. Its count includes its share of the bonds, so a formally empty shell has one too.", "Energies are from the Fermi level, and states are counted down to −12 eV, or −17 for Y 4d, Ga 4s and Ga 4p. A shell may have gaps between its marks, so its centre is a mean and needn't be a level. Weight in a distant band can pull a mark far out, and the centre too.", "Densities of states are of both spins, and are converged to about 5%, except beside narrow peaks and in dips. Those at the Fermi level are averaged over about 0.1 eV, so beside a steep edge they take in its tail.", "The rest of the states lies in shells that aren't named, such as most elements' outer s, or in no orbital, as between the atoms. Most metals' empty p shells aren't projected on, so their neighbours' counts and shares take in part of that weight.", "The d shell of Y is wide enough to take in part of the neighbours' states, so its weight in the filled states and at the Fermi level can be too high."], "structure": {"cell": {"a": 6.39}, "sites": [["Y", "3c", 0, 0.5, 0.5], ["Rh", "3d", 0.5, 0, 0], ["Ga", "1b", 0.5, 0.5, 0.5], ["Ga", "8g", 0.2095, 0.2095, 0.2095]], "relaxed_in": "r²SCAN", "starting_structure": "a guess, made by putting other elements into a known structure and scaling its cell"}, "values": {"filled_shells": {"Y 4d": {"electrons_per_atom": 2.3, "centre_eV": -2.77, "lower_mark_eV": -7.0, "upper_mark_eV": -0.4}, "Rh 4d": {"electrons_per_atom": 8.3, "centre_eV": -2.8, "lower_mark_eV": -4.7, "upper_mark_eV": -1.2}, "Ga 4s": {"electrons_per_atom": 1.1, "centre_eV": -6.75, "lower_mark_eV": -9.5, "upper_mark_eV": -2.5}, "Ga 4p": {"electrons_per_atom": 2.0, "centre_eV": -3.43, "lower_mark_eV": -7.8, "upper_mark_eV": -0.8}}, "states_at_the_fermi_level_per_eV_per_atom": 0.44, "mean_states_per_eV_per_atom_in_ranges_from_the_fermi_level": {"−1.5 to 0 eV": 0.43, "−0.3 to 0 eV": 0.48, "0 to 0.3 eV": 0.29, "0 to 1.5 eV": 0.32}, "shares_at_the_fermi_level_percent": {"Ga 4p": 34, "Rh 4d": 31, "Y 4d": 24, "Ga 4s": 9, "the rest": 2}, "states_at_the_fermi_level_per_eV_per_atom_of_its_element": {"Y 4d": 0.52, "Rh 4d": 0.67, "Ga 4s": 0.063, "Ga 4p": 0.25}}, "ground_state": {"method": "r²SCAN", "program": "our DFT code", "energy_above_hull_meV_per_atom": 42, "magnetic_order": "none"}, "notes_on_the_results": {"notes": ["Within 1.5 eV of the Fermi level the density of states, per eV and atom and averaged over about 0.1 eV, is highest (0.75) at −1.05 eV. It stays above half of that from −1.28 to −0.68 eV. Within 1.5 eV of the Fermi level it is lowest (0.18) at the upper end of that range."]}, "run_times": {"this_property": ["Our DFT code, r²SCAN single point with density of states (15 atoms, 6×6×6 k-mesh, 11×11×11 k-mesh for the density of states): 19 s on 16 vCPUs (Intel Xeon)."]}}